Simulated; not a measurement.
{"material": "Fm-3m Rh(110) on F-43m AgI(110)", "family": "metals on semiconductors and insulators", "design": {"substrate": "AgI", "film": "Rh", "fit": 1}, "method": "One abrupt interface between two stoichiometric slabs in vacuum, at 0 K, with the film strained to the substrate. Indices are on the axes of each space group's standard setting. Each crystal was relaxed beforehand in r²SCAN+rVV10 in VASP. The learned potential PET-MAD ranked its faces and endings, and with D3 chose the arrangement, and but for magnetic metals and some other magnets set the film's thinning and inner displacements and each slab's far face, which DFT holds as they are. r²SCAN+rVV10 in our DFT code (PAW, 480 eV, dipole correction) relaxed up to 6 Å on each side of the interface, and the same atoms of each slab alone, for up to three pairs of endings. The values are those of the pair with the highest work of separation less the cost of its two cuts, which is the potential's less what the bare slabs gain in DFT. Band edges are those of the unstrained bulk crystals in HSE06, plus any spin–orbit shift from r²SCAN in VASP, lined up by the atoms' potentials in each slab's middle, and followed to the interface along any field there.", "check_against_measurements": {"summary": "The barriers were compared with published measurements on 249 pairs, whatever face was measured and with a pair's two barriers related by its measured gap, and were 0.45 eV off for electrons and 0.53 for holes (root mean square), with the largest misses on wide gaps. Their differences between two substrates under one metal beat predicting none, though for electrons only narrowly without the gaps of over 5 eV, but those between two metals on one substrate didn't: they were 0.44 eV off against 0.38, though 70% of those measured at 0.2 eV or more had the right sign. The works were compared with those of 62 pairs, mostly from liquid drops on ceramics or glass and then raised by 28% (the median by which the solid metals' calculated surface energies exceed their liquids' measured surface tensions), and were 0.76 J/m² too high on average, most of all on nitrides, SiC and diamond, and their differences were worse than predicting none (1.04 against 0.54 J/m²). The dipole is unchecked. Where two metals' barriers were calculated to differ by 0.65 eV or more, the measured difference was typically a third of that, so a ranking of metals is the calculation's, and may not hold in real contacts. The 25 electron barriers that were calculated at 0.6 eV or less, with 1.5 eV or more for holes, were 0.5 eV too low on average. About a fifth of the library was added after this comparison: most of its magnets, ordered alloys and semimetals, every crystal of over 24 atoms, and those with Pr, Nd or a noble gas. Eleven electron barriers with those metals, seven of them Cr's, were then 0.77 eV off, or 0.43 without Cr on BN, which was 2.2 eV too low. Three more were stopped unfinished.", "properties": {"electron barrier": {"bar": "missed, with an error in a change of substrate of 0.63 eV, against a bar of 0.40 and 1.31 for predicting no change", "least_change_taken_as_resolved": "0.65 eV"}, "hole barrier": {"bar": "missed, with an error in a change of substrate of 0.80 eV, against a bar of 0.40 and 1.71 for predicting no change", "least_change_taken_as_resolved": "0.8 eV"}}, "failed": {"a barrier's change between two metals on one substrate": "an error of 0.44 eV, against a bar of 0.40 and 0.38 for predicting no change", "work of separation": "an error in a change of 1.04 J/m², against a bar of 0.45 and 0.54 for predicting no change"}}, "known_limit": "Against measurements of liquid metals on crystals with a gap, this method's works of separation did worse than predicting no change. They are those of ideal, clean faces, and can be many times the measured ones, above all on diamond, SiC and nitrides. Our DFT code often warns that a k-mesh, which is shifted off Γ, lacks the crystal's symmetry. For 107 bulk crystals with that warning, the HSE06 gaps were within 0.1 eV of VASP's. Its effect on the slabs is untested.", "warnings": ["Nothing tests how far the two crystals would react in time, or whether this interface could be grown. Other faces, endings or oxygen contents can give very different values."], "caution": "Some of these results are doubtful; see the notes after them.", "substrate": {"formula": "AgI", "space_group": "F-43m", "lattice_lengths_A": [6.512, 6.512, 6.512], "face": "(110)", "cells_in_the_ending": 1, "outer_planes_before_relaxing": "AgI, AgI at 2.3 Å", "on_the_relaxed_bare_face": "each element's outermost atom lies at a depth of 0.0 Å for I and 1.3 Å for Ag", "hse06_gap_eV": 2.28, "r2scan_rvv10_gap_without_spin_orbit_coupling_eV": 1.75, "spin_orbit_coupling_included": true, "bare_ionisation_energy_eV": 6.18, "bare_electron_affinity_eV": 3.91}, "film": {"formula": "Rh", "space_group": "Fm-3m", "lattice_lengths_A": [3.795, 3.795, 3.795], "face": "(110)", "cells_in_the_ending": 1, "outer_planes_before_relaxing": "Rh, Rh at 1.3 Å, Rh at 2.7 Å", "note": "The lattice lengths are the unstrained crystal's, and the bare levels the strained film's.", "bare_work_function_eV": 4.57}, "fit": "3 cells of Rh(110) on 1 of AgI(110), with [1-1-2] along [1-10], in 30.0 Å² and 43 atoms; the film is strained by −0.9% and −0.9% in the plane and +0.8% along its normal", "values": {"electron_barrier_eV": 2.16, "hole_barrier_eV": 0.11, "work_of_separation_J_per_m2": 1.78, "shortest_distance_across_A": 2.65, "interface_dipole_eV": -1.5}, "standard_errors": {"electron_barrier_eV": 0.2, "hole_barrier_eV": 0.2, "interface_dipole_eV": 0.2}, "definitions": {"electron_barrier_eV": "The substrate's conduction edge less the Fermi level.", "hole_barrier_eV": "The Fermi level less the substrate's valence edge.", "work_of_separation_J_per_m2": "The energy to part the interface into two relaxed slabs, with the film still strained.", "shortest_distance_across_A": "The shortest distance between an atom of the substrate and one of the film.", "interface_dipole_eV": "How far joining raises the film's levels against the substrate's, from where a common vacuum level puts them.", "standard_errors": "Rough allowances for tied endings, a field in a slab, charge in r²SCAN's bands or a semimetal's gap on the k-mesh. They aren't statistical, and leave out the method's own error."}, "search": ["the learned potential PET-MAD, with D3's dispersion, relaxed 32 placings, and has a work of separation of 1.70 J/m² for this one", "AgI ends, before relaxing and in one cell of its face, in AgI, AgI at 2.3 Å"], "other_endings": [], "bonding": "shortest distance across 2.65 Å (Rh–I, the film's atom first); contacts within 1.17 times their covalent radii and 0.7 Å of both atoms' shortest: Rh–I 6.7 per nm² at 2.65–2.70 Å, Rh–Ag 23.3 per nm² at 2.75–3.14 Å", "structure": {"cell_A": [[4.605, 0.0, 0.0], [0.0, 6.512, 0.0], [0.0, 0.0, 43.2]], "symbols": "Ag I Ag I Ag I Ag I Ag I Ag I Ag I Ag I Rh Rh Rh Rh Rh Rh Rh Rh Rh Rh Rh Rh Rh Rh Rh Rh Rh Rh Rh Rh Rh Rh Rh Rh Rh Rh Rh", "substrate_atoms": 16, "positions_from_the_learned_potential_A": [[1.87, 2.56, 8.75], [4.21, 1.72, 7.42], [0.27, 0.2, 9.65], [2.48, 5.03, 9.93], [2.3, 3.26, 12.13], [0.0, 1.63, 12.13], [0.0, 0.0, 14.43], [2.3, 4.88, 14.43], [2.3, 3.26, 16.73], [0.0, 1.63, 16.73], [0.0, 0.0, 19.04], [2.3, 4.88, 19.04], [2.26, 2.46, 22.58], [4.6, 2.11, 20.92], [4.56, 1.37, 23.66], [2.54, 5.23, 23.25], [3.79, 3.62, 35.78], [1.49, 3.62, 34.56], [0.72, 5.79, 33.19], [1.49, 3.62, 31.82], [3.79, 3.62, 30.52], [1.48, 3.62, 29.18], [3.79, 3.62, 27.79], [1.48, 3.6, 26.46], [3.74, 3.66, 25.1], [0.72, 5.79, 35.78], [3.02, 5.79, 34.56], [2.26, 1.45, 33.19], [3.02, 5.79, 31.82], [0.72, 5.79, 30.52], [3.03, 5.78, 29.19], [0.72, 5.78, 27.81], [3.04, 5.8, 26.51], [0.78, 5.76, 25.17], [2.26, 1.45, 35.78], [4.56, 1.45, 34.56], [3.79, 3.62, 33.19], [4.56, 1.45, 31.82], [2.26, 1.45, 30.52], [4.56, 1.45, 29.18], [2.25, 1.44, 27.84], [4.55, 1.46, 26.46], [2.24, 1.45, 25.21]], "relaxed_positions_A": [[1.87, 2.56, 8.75], [4.21, 1.72, 7.42], [0.27, 0.2, 9.65], [2.48, 5.03, 9.93], [2.3, 3.26, 12.13], [0.0, 1.63, 12.13], [0.0, 0.0, 14.43], [2.3, 4.88, 14.43], [2.3, 3.26, 16.73], [0.0, 1.63, 16.73], [0.0, 0.0, 19.04], [2.3, 4.88, 19.04], [2.28, 2.5, 22.57], [4.62, 2.1, 20.93], [4.56, 1.39, 23.66], [2.54, 5.27, 23.27], [3.79, 3.61, 35.78], [1.48, 3.61, 34.56], [0.72, 5.79, 33.19], [1.48, 3.62, 31.81], [3.79, 3.62, 30.51], [1.47, 3.62, 29.18], [3.78, 3.62, 27.8], [1.48, 3.6, 26.46], [3.73, 3.67, 25.1], [0.72, 5.78, 35.78], [3.02, 5.78, 34.56], [2.25, 1.45, 33.19], [3.02, 5.79, 31.81], [0.72, 5.79, 30.51], [3.03, 5.78, 29.18], [0.71, 5.77, 27.81], [3.03, 5.8, 26.51], [0.77, 5.75, 25.17], [2.25, 1.44, 35.78], [4.55, 1.44, 34.56], [3.79, 3.62, 33.19], [4.55, 1.44, 31.81], [2.25, 1.45, 30.51], [4.55, 1.45, 29.17], [2.25, 1.44, 27.84], [4.55, 1.47, 26.47], [2.25, 1.45, 25.21]], "largest_force_eV_per_A": 0.021}, "notes_on_the_results": {"warnings": ["The Fermi level has reached r²SCAN's own valence band, whose carriers hold it back, so the barriers are less sure. The edges are read just behind the relaxed atoms.", "The joined cell has rearranged, moving an atom of Ag in AgI by 1.4 Å, and another search could end elsewhere.", "Alone, the slab of AgI has rearranged, moving an atom of Ag by 1.5 Å. Its bare levels are that slab's, and the work is measured against it."]}, "run_times": ["structure search with the learned potential PET-MAD and D3 (43 atoms): 169 s on 16 vCPUs (AMD EPYC).", "r²SCAN+rVV10 potentials and edges of a bulk crystal in our DFT code (2 atoms): 6 s on 16 vCPUs (AMD EPYC).", "HSE06 band edges of a bulk crystal in our DFT code (2 atoms): 8 s on 16 vCPUs (AMD EPYC).", "r²SCAN+rVV10 relaxation of a slab in our DFT code, 3 runs (16 to 43 atoms): 29 to 178 s each on 16 vCPUs (Intel Xeon).", "r²SCAN+rVV10 single point of a slab in our DFT code, 3 runs (16 to 43 atoms): 34 to 199 s each on 16 vCPUs (Intel Xeon)."]}